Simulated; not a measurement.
{"series": "Paramagnetic Sb on a site of N, at the charge +1, with S = 1/2", "what_changes": "the host or the site, and with them perhaps the atom that holds the spin", "about": "These values are gathered from the members' own records, and the series may have further members that aren't given here. A pair of members is compared in the methods that have both. The methods disagree on it if two put it in opposite orders, each by more than any stated margin, and it's otherwise too close to tell if one is within that margin. Signs are counted likewise. A percentage is null where the mean size is within the margin. Agreement between methods doesn't show that they're right.", "quantities": [{"quantity": "the isotropic hyperfine coupling of ¹²¹Sb, in MHz", "methods_and_checks": ["These are calculated by DFT in VASP, in HSE06, a dielectric-dependent PBE0, r²SCAN and PBEsol, all at HSE06's static structure, with no spin–orbit coupling. Even in the hybrids, a small isotropic part can be off by tens of per cent or more for that reason, as each record's tests on radicals show. Each cell has one k-point. For the same spin density a coupling goes as 1/S. Against measured couplings, HSE06's median error in size was 7% for nuclei other than transition-metal guests' own, which passed our check, and 39% for those, which missed it: d³ and d⁵ ions were too small, and the d⁷ and d⁸ ions of Co, Ni and Cu too large."], "members": [{"member": "Sb_N(+1) in wurtzite AlN", "HSE06": 140.0, "DD-PBE0": 127.0, "r²SCAN": 14.8}, {"member": "Sb_N(+1) in wurtzite GaN", "note": "averaged over more symmetry than its spin has in this cell", "HSE06": -159.0, "DD-PBE0": -156.0, "r²SCAN": -181.0}, {"member": "Sb_N(+1) in β-Si₃N₄", "note": "on site 2 of N's 2 kinds (3 Si at a mean 1.74 Å in the crystal); never the lowest charge", "HSE06": 0.97, "DD-PBE0": -7.07, "r²SCAN": -45.5}]}, {"quantity": "the net spin in the space that is nearer to the guest than to any other atom, in electrons", "methods_and_checks": ["These are calculated by DFT in VASP, in HSE06, a dielectric-dependent PBE0, r²SCAN and PBEsol, all at HSE06's static structure, with no spin–orbit coupling. Even in the hybrids, a small isotropic part can be off by tens of per cent or more for that reason, as each record's tests on radicals show. Each cell has one k-point. For the same spin density a coupling goes as 1/S. Against measured couplings, HSE06's median error in size was 7% for nuclei other than transition-metal guests' own, which passed our check, and 39% for those, which missed it: d³ and d⁵ ions were too small, and the d⁷ and d⁸ ions of Co, Ni and Cu too large."], "members": [{"member": "Sb_N(+1) in wurtzite AlN", "HSE06": 0.445, "DD-PBE0": 0.442, "r²SCAN": 0.432, "PBEsol": 0.396}, {"member": "Sb_N(+1) in wurtzite GaN", "note": "averaged over more symmetry than its spin has in this cell", "HSE06": 0.394, "DD-PBE0": 0.381, "r²SCAN": 0.366, "PBEsol": 0.328}, {"member": "Sb_N(+1) in β-Si₃N₄", "note": "on site 2 of N's 2 kinds (3 Si at a mean 1.74 Å in the crystal); never the lowest charge", "HSE06": 0.362, "DD-PBE0": 0.361, "r²SCAN": 0.348, "PBEsol": 0.323}], "agreement": {"margin": 0.02, "all methods": {"on_each_member's_sign": {"agree": 3, "disagree": 0}, "on_each_pair's_order": {"agree": 2, "disagree": 0, "too_close_to_tell": 1}}, "DD-PBE0 against HSE06": {"on_each_member's_sign": {"agree": 3, "disagree": 0}, "on_each_pair's_order": {"agree": 2, "disagree": 0, "too_close_to_tell": 1}, "mean_difference": -0.00567, "mean_absolute_difference_as_percent_of_the_mean_size": 1.4, "mean_absolute_difference_in_changes_between_members_as_percent_of_their_mean_size": 14.5}, "r²SCAN against HSE06": {"on_each_member's_sign": {"agree": 3, "disagree": 0}, "on_each_pair's_order": {"agree": 2, "disagree": 0, "too_close_to_tell": 1}, "mean_difference": -0.0183, "mean_absolute_difference_as_percent_of_the_mean_size": 4.6, "mean_absolute_difference_in_changes_between_members_as_percent_of_their_mean_size": 18.1}, "PBEsol against HSE06": {"on_each_member's_sign": {"agree": 3, "disagree": 0}, "on_each_pair's_order": {"agree": 2, "disagree": 0, "too_close_to_tell": 1}, "mean_difference": -0.0513, "mean_absolute_difference_as_percent_of_the_mean_size": 12.8, "mean_absolute_difference_in_changes_between_members_as_percent_of_their_mean_size": 32.5}}}]}